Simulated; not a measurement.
{"formula": "Cs2TcO4", "space_group": "Pnma", "property": "Bader charges", "method": {"name": "r²SCAN, with Bader's analysis of the density", "program": "our DFT code", "known_error": "In our tests on over 100 crystals, our DFT code's and VASP's mean charges of an element differed by 0.01 e in the median, and by about 0.3 e at most, in perchlorates, where our DFT code's match a calculation with all the electrons."}, "notes": ["A Bader charge is not an oxidation state: in a salt it's usually smaller, and in an alloy it also counts how the atoms share the space.", "Our own script averages the atoms' charges, and gives any maximum of the density on a bond between two like atoms of a non-metal or metalloid to those atoms.", "The remaining notes are on the crystal's structure and ground state.", "r²SCAN can choose the wrong magnetic order, or give one to a crystal that really has none."], "caution": "The crystal's structure or ground state is in some doubt; see the notes after the results.", "structure": {"cell": {"a": 8.553, "b": 6.485, "c": 11.499}, "sites": [["Cs", "4c", 0.0072, 0.25, 0.2048], ["Cs", "4c", 0.3345, 0.25, 0.9128], ["Tc", "4c", 0.2755, 0.25, 0.5786], ["O", "4c", 0.1987, 0.25, 0.4353], ["O", "4c", 0.4801, 0.25, 0.5973], ["O", "8d", 0.2067, 0.0181, 0.6412]], "relaxed_in": "r²SCAN", "starting_structure": "a guess, made by putting other elements into another crystal's structure, and relaxing or resizing it with learned potentials"}, "values": {"mean_charges_e": {"Cs": 0.89, "Tc": 2.31, "O": -1.02}, "mean_basin_volumes_Å3": {"Cs": 35.6, "Tc": 12.3, "O": 19.0}}, "ground_state": {"method": "r²SCAN", "program": "our DFT code", "energy_above_hull_meV_per_atom": 0, "magnetic_order": "antiferromagnetic", "kind_of_order_is_decided_in_this_method": false}, "notes_on_the_results": {"notes": ["The remaining notes are on the crystal's structure and ground state.", "The magnetic order is undecided, since the lowest states are too close to rank with confidence.", "Without a U, the gap in r²SCAN of a compound with moments on an open d shell can be several times too narrow."]}, "run_times": {"this_property": ["Our DFT code, r²SCAN single point with Bader charges (28 atoms, 72 k-points, spin-polarised): 1.9 min on 16 vCPUs (Intel Xeon)."]}}